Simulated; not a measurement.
{"property": "how strain changes a point defect's energies", "host": "polar Hf0.5Zr0.5O2 with its cations ordered", "formula": "HfZrO4", "defect": "W on a site of Hf paired with a vacancy of O", "symbol": "W_Hf–v_O", "method": "Plane-wave PAW DFT, in a supercell of 144 sites with one k-point away from Γ, Gaussian smearing of 0.01 eV and no symmetry, at 0 K and without vibrations, dispersion or spin–orbit coupling. Each charge starts from its own lowest site, structure and spin, which a search of many sites, rebonded shapes and random moves had found in r²SCAN and HSE06, without strain and with an older build. HSE06 relaxed the atoms to 0.005 eV/Å without strain, and to 0.01 at each strain of the series. DD-r²SCAN and r²SCAN each moved the atoms again, without strain. Each method has its own lattice and elastic constants, and its cutoff's middle is 510 eV in HSE06, 570 eV in DD-r²SCAN and 570 eV in r²SCAN. DD-r²SCAN is a dielectric-dependent global hybrid on r²SCAN, whose 20.5% of exact exchange is the inverse of r²SCAN's optical permittivity. Each relaxed cell was searched for lower electronic states, with an open shell's net spin held. A strained one starts from the unstrained structure and magnetic order, so another form may come lower under strain. Dipoles come from the stress less the perfect supercell's, averaged over the defect's own symmetry. Charged formation energies have Kumagai and Oba's correction, with r²SCAN's static permittivity and its slope in the strain. Their dipoles take the band edge's own slope, in place of the program's estimated offset.", "known_error": "Against measurements, and as a share of their mean size, HSE06 missed the volumes of 12 dopants in Si, Ge, GaAs and diamond by 20% on average, the pressure shifts of 16 levels in Si, Ge, GaAs and InP by 19%, and the traceless dipoles of 6 defects in Si and diamond by 26%, with every clear sign right. Most of those levels' shifts are largely the band's own. No other host was checked, and so no oxide or nitride.", "definitions": "Strain and stress are positive in tension. The conventional cell's a lies along x and its b in the plane of x and y, and tensors are listed as xx, yy, zz, yz, xz and xy. The elastic dipole is minus the formation energy's slope in the strain, with the atoms' chemical potentials fixed. The relaxation volume is that energy's slope in the pressure, where 1 Å³ is 6.24 meV/GPa. It's the crystal's change of volume at a fixed number of sites. An atom's listed neighbours are only its nearest, and may leave out bonds that are over about a tenth longer. So these volumes and the series leave out the new site that a vacancy's atom may take elsewhere, which its formation volume and enthalpy would include. A charged defect's values depend on where its electrons go, and have the Fermi level tied to the valence band's top unless they name the conduction band. Where a strain splits either edge, dipoles and slopes take its mean, while the series takes the highest valence state and the lowest conduction one. Under biaxial strain the crystal is a film on the named plane with a free face, and under uniaxial stress a bar along the named direction with free sides, both by linear elasticity. The values hold only for the printed form and its copies under the host's symmetry. Any form on an unlike site or along an unlike bond wasn't strained, though it can lie close in energy and have slopes of the other sign.", "notes": ["At the charge +2: Another spin lay close in the search, so the spin is uncertain.", "By the search it can also take the charge -4, -3, -2, 0 and +1, at which it wasn't strained.", "All the methods share a supercell and k-point that needn't have the host's symmetry. Where an unpaired electron has nearly equal orbitals to choose from, that can pick one or turn the dipole.", "In HSE06 the correction for the charge's images gives +3 Å³ of the relaxation volume of the charge +4, which is less sure for that.", "At a biaxial strain of +2% in HSE06, the charge +3 may have changed its form, as an atom moved 0.18 Å and its energy is 33 meV lower than the stresses account for."], "host_crystal": {"space_group": "Pc", "a_b_c_Å": {"HSE06": [5.256, 5.046, 5.072], "DD-r²SCAN": [5.242, 5.034, 5.059], "r²SCAN": [5.265, 5.051, 5.078]}, "β_in_HSE06_degrees": 90.2, "volume_per_atom_Å3": {"HSE06": 11.21, "DD-r²SCAN": 11.13, "r²SCAN": 11.25}, "bulk_modulus_GPa": {"HSE06": 215, "DD-r²SCAN": 227, "r²SCAN": 214}, "elastic_constants_in_HSE06_GPa": {"C11": 370, "C12": 141, "C13": 105, "C22": 415, "C23": 132, "C25": 3, "C33": 406, "C35": 3, "C44": 95, "C46": -2, "C55": 88, "C66": 130}, "band_gap_eV": {"HSE06": 5.63, "DD-r²SCAN": 6.36, "r²SCAN": 4.47}, "gap_under_pressure_meV_per_GPa": {"HSE06": 10.9, "DD-r²SCAN": 13.5, "r²SCAN": 13.0}, "dipole_to_add_per_unit_charge_for_the_conduction_band_in_HSE06_eV": [-0.3, 3.6, 4.3, 0.0, 0.6, 0.0]}, "states": [{"charge": 4, "net_spin_μB": 0, "structure_in_HSE06": {"point_group_within_0.1_Å": "1", "in_words": "One W has 5 O at 1.80 to 1.97 Å and 1 O at 2.14 Å, and lies 0.21 Å from a site of Hf, which in the perfect crystal has 7 neighbours at a mean 2.15 Å. A site of O, which in the perfect crystal has 4 neighbours at a mean 2.19 Å, is empty, with 2 Zr at 2.27 to 2.36 Å, 1 W at 2.46 Å and 1 Hf at 2.52 Å from its middle. The host's other largest moves are O by 0.54 Å, O by 0.46 Å, Hf by 0.39 Å and O by 0.34 Å.", "nearest_atoms_Å": ["W 0.84 0.55 0.69", "O -0.14 1.81 -0.15", "O 1.33 -0.63 -0.67", "O 1.25 1.42 2.31", "O -0.55 -0.53 1.38", "O 2.46 1.42 -0.02", "O 2.03 -0.84 1.79", "Zr -2.33 0.53 -2.03", "Zr 0.43 -2.08 -1.96", "Hf -2.12 -2.16 0.77", "O -3.81 -3.43 2.15"]}, "Bader_charges_and_volumes_in_HSE06": "W +3.24 e and 8.6 Å³; the perfect host's Hf +2.78 e and 9.7 Å³; the perfect host's O -1.38 e and 11.9 Å³; the perfect host's Zr +2.74 e and 9.8 Å³", "elastic_dipole_eV": {"HSE06": [10.0, -1.7, -4.6, 5.7, 5.9, -2.0], "DD-r²SCAN": [9.2, -2.1, -5.7, 5.8, 5.9, -1.8], "r²SCAN": [9.7, -1.4, -5.5, 5.1, 5.4, -1.5]}, "relaxation_volume_Å3": {"HSE06": 1.2, "DD-r²SCAN": 0.4, "r²SCAN": 0.9}, "relaxation_volume_with_the_Fermi_level_at_the_conduction_band_Å3": {"HSE06": 8.2, "DD-r²SCAN": 9.0, "r²SCAN": 9.2}, "slopes_of_the_formation_energy": {"meV_per_%_of_biaxial_strain": {"(0 0 1)": {"HSE06": -110, "DD-r²SCAN": -104, "r²SCAN": -117}}, "meV_per_%_of_strain_under_uniaxial_stress": {"[1 0 0]": {"HSE06": -113, "DD-r²SCAN": -109, "r²SCAN": -113}}}}, {"charge": 3, "net_spin_μB": 1, "structure_in_HSE06": {"point_group_within_0.04_Å": "1", "in_words": "One W has 1 O at 1.80 Å and 5 O at 1.96 to 2.13 Å, and lies 0.22 Å from a site of Hf, which in the perfect crystal has 7 neighbours at a mean 2.15 Å. A site of O, which in the perfect crystal has 4 neighbours at a mean 2.19 Å, is empty, with 2 Zr at 2.28 to 2.37 Å, 1 Hf at 2.41 Å and 1 W at 2.47 Å from its middle. The host's other largest moves are O by 0.35 Å, O by 0.30 Å and O by 0.30 Å. The largest moments, in μB, are 0.74 on W.", "nearest_atoms_Å": ["W 0.86 0.56 0.67", "O -0.16 1.81 -0.12", "O 1.48 -0.73 -0.67", "O 2.48 1.42 -0.03", "O 1.21 1.40 2.43", "O -0.63 -0.57 1.55", "O 1.99 -0.85 1.81", "Zr -2.35 0.53 -2.02", "Zr 0.45 -2.06 -1.96", "Hf -2.06 -2.10 0.76"]}, "Bader_charges_and_volumes_in_HSE06": "W +2.88 e and 10.2 Å³", "elastic_dipole_eV": {"HSE06": [4.6, -5.0, -6.5, 4.2, 3.2, 0.3], "DD-r²SCAN": [4.0, -5.4, -7.5, 4.3, 3.1, 0.6], "r²SCAN": [4.2, -4.8, -7.3, 3.8, 2.6, 0.7]}, "relaxation_volume_Å3": {"HSE06": -1.4, "DD-r²SCAN": -2.0, "r²SCAN": -1.8}, "relaxation_volume_with_the_Fermi_level_at_the_conduction_band_Å3": {"HSE06": 3.8, "DD-r²SCAN": 4.5, "r²SCAN": 4.4}, "slopes_of_the_formation_energy": {"meV_per_%_of_biaxial_strain": {"(0 0 1)": {"HSE06": -34, "DD-r²SCAN": -31, "r²SCAN": -38}}, "meV_per_%_of_strain_under_uniaxial_stress": {"[1 0 0]": {"HSE06": -71, "DD-r²SCAN": -70, "r²SCAN": -69}}}}, {"charge": 2, "net_spin_μB": 0, "structure_in_HSE06": {"point_group_within_0.1_Å": "1", "in_words": "One W has 6 O at 1.83 to 2.18 Å, and lies on a site of Hf, which in the perfect crystal has 7 neighbours at a mean 2.15 Å. A site of O, which in the perfect crystal has 4 neighbours at a mean 2.19 Å, is empty, with 2 Zr at 2.14 to 2.27 Å, 1 W at 2.19 Å and 1 Hf at 2.41 Å from its middle.", "nearest_atoms_Å": ["W -0.57 0.70 0.62", "O -1.31 2.23 -0.07", "O -1.77 -0.29 1.83", "O 1.17 1.57 -0.01", "O 0.03 1.63 2.35", "O -1.97 -0.28 -0.59", "Zr -0.83 -1.71 -1.88", "O 0.75 -0.66 1.70", "Zr 1.83 0.75 -1.85", "Hf 2.23 -1.79 0.73"]}, "Bader_charges_and_volumes_in_HSE06": "W +2.45 e and 13.4 Å³", "elastic_dipole_eV": {"HSE06": [-0.8, -9.4, -11.3, -2.1, 2.4, -2.8], "DD-r²SCAN": [-1.2, -9.6, -11.8, -2.3, 2.7, -2.7], "r²SCAN": [-1.3, -9.1, -11.5, -2.1, 2.2, -3.0]}, "relaxation_volume_Å3": {"HSE06": -5.1, "DD-r²SCAN": -5.3, "r²SCAN": -5.4}, "relaxation_volume_with_the_Fermi_level_at_the_conduction_band_Å3": {"HSE06": -1.6, "DD-r²SCAN": -0.9, "r²SCAN": -1.2}, "slopes_of_the_formation_energy": {"meV_per_%_of_biaxial_strain": {"(0 0 1)": {"HSE06": 36, "DD-r²SCAN": 38, "r²SCAN": 35}}, "meV_per_%_of_strain_under_uniaxial_stress": {"[1 0 0]": {"HSE06": -38, "DD-r²SCAN": -38, "r²SCAN": -34}}}}], "levels": [{"transition": "(+4/+3)", "above_the_valence_band_eV": {"HSE06": 2.99, "DD-r²SCAN": 3.24, "r²SCAN": 2.34}, "growth_of_its_distance_from_the_valence_band_meV_per_GPa": {"HSE06": -17, "DD-r²SCAN": -15, "r²SCAN": -17}, "growth_of_its_distance_from_the_conduction_band_meV_per_GPa": {"HSE06": 27, "DD-r²SCAN": 28, "r²SCAN": 30}}, {"transition": "(+3/+2)", "notes": ["These charges' lowest forms are different centres, on unlike sites, along unlike axes or with their parts exchanged. So this level and its shifts hold only if the defect can move from one to the other."], "above_the_valence_band_eV": {"HSE06": 3.22, "DD-r²SCAN": 3.58, "r²SCAN": 2.35}, "growth_of_its_distance_from_the_valence_band_meV_per_GPa": {"HSE06": -23, "DD-r²SCAN": -20, "r²SCAN": -22}, "growth_of_its_distance_from_the_conduction_band_meV_per_GPa": {"HSE06": 34, "DD-r²SCAN": 34, "r²SCAN": 35}}], "agreement_of_the_methods": "Each of the defect's volumes and slopes has 3 methods. Of the 16 that aren't close to zero, they agree on every sign, and their range is a median 11% of the largest size. They agree on the order of the charges' volumes.", "series_in_HSE06": {"hydrostatic_pressure": {"volume_change_%": [-1.5, 0.0, 1.5], "pressure_GPa": [3.38, 0.0, -3.06], "band_gap_eV": [5.668, 5.627, 5.598], "charge_+4": {"change_in_formation_energy_meV": [16, 0, -45], "the_same_at_the_conduction_band_meV": [181, 0, -159], "mean_distance_from_W_to_its_5_nearest_O_Å": [1.879, 1.882, 1.886], "mean_distance_from_an_empty_site_of_O_to_its_neighbours_Å": [2.387, 2.401, 2.415]}, "charge_+3": {"change_in_formation_energy_meV": [-36, 0, 9], "the_same_at_the_conduction_band_meV": [88, 0, -77], "mean_distance_from_W_to_its_4_nearest_O_Å": [1.921, 1.925, 1.929], "mean_distance_from_an_empty_site_of_O_to_its_neighbours_Å": [2.367, 2.383, 2.399]}, "charge_+2": {"change_in_formation_energy_meV": [-111, 0, 84], "the_same_at_the_conduction_band_meV": [-28, 0, 26], "mean_distance_from_W_to_its_2_nearest_O_Å": [1.903, 1.899, 1.894], "mean_distance_from_an_empty_site_of_O_to_its_neighbours_Å": [2.235, 2.254, 2.272]}, "(+4/+3)_above_the_valence_band_eV": [2.938, 2.99, 3.044], "(+3/+2)_between_different_centres_above_the_valence_band_eV": [3.149, 3.225, 3.299]}, "biaxial_strain_on_(0 0 1)": {"strain_%": [-2.0, -1.0, 0.0, 1.0, 2.0], "stress_GPa": [-10.21, -4.89, 0.0, 4.36, 8.01], "volume_change_per_unit_strain": 1.42, "band_gap_eV": [5.648, 5.638, 5.627, 5.625, 5.643], "rise_of_the_valence_top_beyond_its_mean_slope_meV": [0, -1, 0, -4, -19], "charge_+4": {"change_in_formation_energy_meV": [180, 97, 0, -131, -310], "the_same_at_the_conduction_band_meV": [265, 142, 0, -138, -245], "mean_distance_from_W_to_its_5_nearest_O_Å": [1.876, 1.879, 1.882, 1.885, 1.888], "mean_distance_from_an_empty_site_of_O_to_its_neighbours_Å": [2.381, 2.391, 2.401, 2.41, 2.42]}, "charge_+3": {"change_in_formation_energy_meV": [25, 23, 0, -59, -215], "the_same_at_the_conduction_band_meV": [89, 57, 0, -64, -166], "mean_distance_from_W_to_its_4_nearest_O_Å": [1.919, 1.922, 1.925, 1.928, 1.937], "mean_distance_from_an_empty_site_of_O_to_its_neighbours_Å": [2.363, 2.372, 2.383, 2.395, 2.413]}, "charge_+2": {"change_in_formation_energy_meV": [-121, -48, 0, 10, -30], "the_same_at_the_conduction_band_meV": [-78, -25, 0, 7, 3], "mean_distance_from_W_to_its_2_nearest_O_Å": [1.908, 1.905, 1.899, 1.892, 1.883], "mean_distance_from_an_empty_site_of_O_to_its_neighbours_Å": [2.215, 2.234, 2.254, 2.272, 2.288]}, "(+4/+3)_above_the_valence_band_eV": [2.835, 2.917, 2.99, 3.062, 3.085], "(+3/+2)_between_different_centres_above_the_valence_band_eV": [3.079, 3.153, 3.225, 3.294, 3.41]}, "uniaxial_stress_along_[1 0 0]": {"strain_%": [-1.0, 0.0, 1.0], "stress_GPa": [-3.24, 0.0, 2.98], "volume_change_per_unit_strain": 0.55, "band_gap_eV": [5.607, 5.627, 5.648], "charge_+4": {"change_in_formation_energy_meV": [100, 0, -113], "the_same_at_the_conduction_band_meV": [21, 0, -28], "mean_distance_from_W_to_its_5_nearest_O_Å": [1.881, 1.882, 1.883], "mean_distance_from_an_empty_site_of_O_to_its_neighbours_Å": [2.398, 2.401, 2.399]}, "charge_+3": {"change_in_formation_energy_meV": [63, 0, -79], "the_same_at_the_conduction_band_meV": [4, 0, -15], "mean_distance_from_W_to_its_4_nearest_O_Å": [1.924, 1.925, 1.926], "mean_distance_from_an_empty_site_of_O_to_its_neighbours_Å": [2.382, 2.383, 2.387]}, "charge_+2": {"change_in_formation_energy_meV": [34, 0, -46], "the_same_at_the_conduction_band_meV": [-6, 0, -3], "mean_distance_from_W_to_its_2_nearest_O_Å": [1.907, 1.899, 1.891], "mean_distance_from_an_empty_site_of_O_to_its_neighbours_Å": [2.246, 2.254, 2.261]}, "(+4/+3)_above_the_valence_band_eV": [2.953, 2.99, 3.024], "(+3/+2)_between_different_centres_above_the_valence_band_eV": [3.195, 3.225, 3.258]}}, "run_times": ["HSE06 relaxation and search for lower states of the perfect supercell, in the DFT code (144 atoms): 38 s on one H100.", "HSE06 relaxation and search for lower states, in the DFT code, 4 runs (143 atoms): 44 to 72 s each on one H100.", "HSE06 relaxations and searches for lower states under strain of the perfect supercell, in the DFT code, 2 runs (144 atoms): 71 to 140 s each on one H200.", "HSE06 relaxations and searches for lower states under strain of the perfect supercell, in the DFT code (144 atoms): 72 s on one H100.", "HSE06 relaxations and searches for lower states under strain, in the DFT code, 3 runs (143 atoms): 300 to 532 s each on one H100.", "DD-r²SCAN relaxation and search for lower states of the perfect supercell, in the DFT code (144 atoms): 51 s on one H100.", "DD-r²SCAN relaxation and search for lower states, in the DFT code, 3 runs (143 atoms): 51 to 192 s each on one H100.", "r²SCAN relaxation and search for lower states of the perfect supercell, in the DFT code (144 atoms): 185 s on 8 vCPUs (AMD EPYC).", "r²SCAN relaxation and search for lower states, in the DFT code, 3 runs (143 atoms): 368 to 719 s each on 8 vCPUs (AMD EPYC 9755)."]}